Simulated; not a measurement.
{"formula": "ScTiCo4Al2", "space_group": "P4/mmm", "property": "orbital make-up of the electronic states", "method": {"name": "r²SCAN, with Löwdin's projections of the states", "program": "our DFT code", "known_error": "In our tests on 61 crystals, our DFT code and VASP agreed within 0.05 eV on a centre and 1 point on a share nine times in ten, but another choice of orbitals often changes a share by 10 to 60% of itself, and typically moves a centre by 0.1 eV, or by 0.3 for an early metal's d and 0.7 for a metal's p."}, "notes": ["Our DFT code projects the states on free atoms' orbitals, made orthogonal by Löwdin's method, and our own script averages over energy, so counts and shares are approximate.", "A shell's centre is the mean energy of the middle 80% of its filled states, over all its element's atoms, and its marks are the means around their 10% and 90% points. Its count includes its share of the bonds, so a formally empty shell has one too.", "Energies are from the Fermi level, and states are counted down to −12 eV, or −17 for Sc 3d, Ti 3d and Al 3p. A shell may have gaps between its marks, so its centre is a mean and needn't be a level. Weight in a distant band can pull a mark far out, and the centre too.", "Densities of states are of both spins, and are converged to about 5%, except beside narrow peaks and in dips. Those at the Fermi level are averaged over about 0.1 eV, so beside a steep edge they take in its tail.", "The rest of the states lies in shells that aren't named, such as most elements' outer s, or in no orbital, as between the atoms. Most metals' empty p shells aren't projected on, so their neighbours' counts and shares take in part of that weight.", "The d shell of Sc is wide enough to take in part of the neighbours' states, so its weight in the filled states and at the Fermi level can be too high.", "The remaining notes are on the crystal's structure and ground state.", "r²SCAN can give a metal moments that are too large, or that the real one lacks, and can choose the wrong order."], "caution": "The crystal's structure or ground state is in some doubt; see the notes after the results.", "values": {"filled_shells": {"Sc 3d": {"electrons_per_atom": 2.1, "centre_eV": -2.21, "lower_mark_eV": -5.0, "upper_mark_eV": -0.7}, "Ti 3d": {"electrons_per_atom": 2.9, "centre_eV": -2.19, "lower_mark_eV": -4.5, "upper_mark_eV": -0.7}, "Co 3d": {"electrons_per_atom": 7.9, "centre_eV": -1.87, "lower_mark_eV": -3.4, "upper_mark_eV": -0.9}, "Al 3p": {"electrons_per_atom": 2.6, "centre_eV": -3.09, "lower_mark_eV": -5.4, "upper_mark_eV": -0.8}}, "states_at_the_fermi_level_per_eV_per_atom": 0.24, "mean_states_per_eV_per_atom_in_ranges_from_the_fermi_level": {"−1.5 to 0 eV": 1.36, "−0.3 to 0 eV": 0.26, "0 to 0.3 eV": 0.23, "0 to 1.5 eV": 0.48}, "shares_at_the_fermi_level_percent": {"Co 3d": 44, "Al 3p": 19, "Ti 3d": 14, "Sc 3d": 10, "the rest": 12}, "states_at_the_fermi_level_per_eV_per_atom_of_its_element": {"Sc 3d": 0.2, "Ti 3d": 0.27, "Co 3d": 0.21, "Al 3p": 0.18}}, "structure": {"cell": {"a": 4.145, "c": 5.949}, "sites": [["Sc", "1a", 0, 0, 0], ["Ti", "1d", 0.5, 0.5, 0.5], ["Co", "4i", 0, 0.5, 0.2609], ["Al", "1b", 0, 0, 0.5], ["Al", "1c", 0.5, 0.5, 0]], "relaxed_in": "r²SCAN", "starting_structure": "a guess, made by putting other elements into another crystal's structure, and relaxing or resizing it with learned potentials"}, "ground_state": {"method": "r²SCAN", "program": "our DFT code", "energy_above_hull_meV_per_atom": 0, "magnetic_order": "antiferromagnetic"}, "notes_on_the_results": {"notes": ["Within 1.5 eV of the Fermi level the density of states, per eV and atom and averaged over about 0.1 eV, is highest (2.60) at the lower end of that range. Within 1.5 eV of the Fermi level it is lowest (0.22) at +0.20 eV.", "The remaining notes are on the crystal's structure and ground state.", "In its magnetic order, a distortion strains the crystal by up to 1.1%, which is averaged out in the structure that is given."]}, "run_times": {"this_property": ["Our DFT code, r²SCAN single point with density of states (16 atoms, 6×6×6 k-mesh, 1,452-point k-mesh for the density of states, spin-polarised): 1.7 min on 16 vCPUs (AMD EPYC)."]}}